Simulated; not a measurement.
{"formula": "Cm", "space_group": "Fm-3m", "property": "Bader charges", "method": {"name": "r²SCAN, with Bader's analysis of the density", "program": "our DFT code", "known_error": "In our tests on over 100 crystals, our DFT code's and VASP's mean charges of an element differed by 0.01 e in the median, and by about 0.3 e at most, in perchlorates, where our DFT code's match a calculation with all the electrons."}, "notes": ["A Bader charge is not an oxidation state: in a salt it's usually smaller, and in an alloy it also counts how the atoms share the space.", "Our own script averages the atoms' charges, and gives any maximum of the density on a bond between two like atoms of a non-metal or metalloid to those atoms.", "Electrons between the atoms, as in an electride, count as an atom's unless the density has a maximum there.", "The values leave out spin–orbit coupling.", "The remaining notes are on the crystal's structure and ground state.", "r²SCAN can choose the wrong magnetic order in a metal."], "caution": "The crystal's structure or ground state is in some doubt; see the notes after the results.", "values": {"mean_charges_e": {"Cm": 0.0}, "mean_basin_volumes_Å3": {"Cm": 31.2}}, "structure": {"cell": {"a": 4.999}, "sites": [["Cm", "4a", 0, 0, 0]], "relaxed_in": "r²SCAN", "starting_structure": "a guess, made by putting other elements into another crystal's structure, with its cell estimated from like compounds, by learned potentials and a fit to DFT's volumes"}, "ground_state": {"method": "r²SCAN", "program": "our DFT code", "energy_above_hull_meV_per_atom": 0, "magnetic_order": "antiferromagnetic"}, "notes_on_the_results": {"notes": ["The remaining notes are on the crystal's structure and ground state.", "In its magnetic order, a distortion strains the crystal by up to 0.8%, which is averaged out in the structure that is given."]}, "run_times": {"this_property": ["Our DFT code, r²SCAN single point with Bader charges (4 atoms, 2,048 k-points, spin-polarised): 94 s on 4 vCPUs (Intel Xeon)."]}}